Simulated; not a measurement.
{"title": "Diffusion of Cd through ordered Ti₂CN, as an interstitial", "series": ["Cd in conducting nitrides, between the sites", "Guests in ordered Ti₂CN, between the sites"], "method": "Plane-wave PAW DFT in our DFT code, in a neutral periodic cell of the ideal crystal, of fixed size, at 0 K, with no zero-point energy or spin–orbit coupling. The learned potential PET-OMat-S 1.0 proposed starting structures, and gives none of the values. r²SCAN relaxed them with quicker settings: a 2×2×2 k-mesh, a smearing of 0.2 eV, coarser grids, larger cores for a host's late metals, and plane waves that fade out around 390 eV. r²SCAN's energies are single points at those structures, on a 6×6×6 mesh (interpolated from a coarser one) with that cutoff at 510 eV and a search for lower electronic and magnetic states, and are extrapolated from a smearing of 0.1 eV to none. PBEsol, RPBE and optB86b-vdW gave single points on the coarse mesh, with spin only where r²SCAN has moments and with those structures stretched to each one's own lattice, and take r²SCAN's correction for the mesh.", "search": "The potential found 33 forms and tried 118 paths between them. r²SCAN then made 23 relaxations, screened the saddles that could matter by single points, and made 9 climbing-image elastic bands, from bent starts. No saddle's vibrations were calculated. The search lets the guest push out a host atom that stays near, but adds no other defect to the ideal crystal. This is diffusion through the perfect lattice, while in a real film grain boundaries are often much faster.", "definitions": "The migration barrier is the highest saddle of the lowest path found on which the guest can travel without end, over the defect's lowest form. The highest saddle over the guest's own element is the solution energy plus the barrier. The guest comes from hexagonal close-packed Cd. The host's formation energy takes its carbon from diamond. A relaxation volume is by how much the defect would swell the crystal at a fixed shape (which the bulk modulus also assumes), and directions are on the conventional cell's three axes.", "known_errors": "Interstitials' barriers in compounds haven't been checked against measurements. In tests, a final mesh 1.6 times as dense moved 9 barriers by 0.01 eV on average (0.4% of their size, and 0.03 eV at most), and 21 vacancies' formation energies by 0.03 eV on average (1.4% of their size, and 0.13 eV at most). Cells of twice the size moved 14 barriers by 0.09 eV on average (3.0% of their size, and 0.39 eV at most), and 12 vacancies' formation energies by 0.07 eV on average (2.3% of their size, and 0.29 eV at most). VASP in our DFT code's place moved 7 barriers by 0.01 eV on average (0.3% of their size, and 0.02 eV at most), and 4 vacancies' formation energies by 0.01 eV on average (0.3% of their size, and 0.02 eV at most). The search can miss a lower path or form. Of 53 routes that a test searched again, twice as hard and with other potentials, 4 ended with a saddle or a resting form over 0.1 eV lower, and 2 with one that much higher, by up to 23% of the barrier. ", "host": {"name": "ordered Ti₂CN", "structure": "rock salt with C and N in the γ-LiFeO₂ order, as a model of the random alloy", "space_group": "I4_1/amd (141)", "r²SCAN lattice constants, Å": [4.272, 4.272, 8.582], "r²SCAN bulk modulus, GPa": 280, "supercell": "128 sites, at least 12.08 Å from their images", "formation energy, eV per atom": {"r²SCAN": -1.54, "PBEsol": -1.47, "RPBE": -1.24, "optB86b-vdW": -1.49}, "r²SCAN mean Bader charges, e": {"Ti": 1.83, "C": -1.9, "N": -1.76}}, "values": {"migration barrier, eV": {"r²SCAN": 1.77, "PBEsol": 2.15, "RPBE": 1.98, "optB86b-vdW": 2.03}, "solution energy, eV": {"r²SCAN": 12.07, "PBEsol": 11.58, "RPBE": 11.3, "optB86b-vdW": 11.56}, "highest saddle over the guest's own element, eV": {"r²SCAN": 13.84, "PBEsol": 13.73, "RPBE": 13.29, "optB86b-vdW": 13.58}, "directions": "That barrier is for travel along [1 0 0] or any equivalent.", "migration barrier in all three dimensions, eV": {"r²SCAN": 2.12, "PBEsol": 2.47, "RPBE": 2.3, "optB86b-vdW": 2.35}, "with the guest never resting on a host atom's site": {"lowest such form over the lowest of all, eV": {"r²SCAN": 0.91, "PBEsol": 1.34, "RPBE": 1.18, "optB86b-vdW": 1.25}, "migration barrier from that form, eV": {"r²SCAN": 0.85, "PBEsol": 0.81, "RPBE": 0.81, "optB86b-vdW": 0.78}}, "agreement": "r²SCAN, PBEsol, RPBE and optB86b-vdW put the migration barrier from 1.77 to 2.15 eV, a spread of 21% of r²SCAN's value."}, "rates": {"about": "Each is log₁₀ of a rate in s⁻¹, as ν exp(−E/kT) with that functional's energy. ν is 2.8 THz, the frequency in a sine-shaped well of the limiting hop's r²SCAN height, length and mass. That leaves out the entropy and the number of equivalent hops, which can add two or more decades, and an error of 0.1 eV is 0.75 decades at 400 °C.", "one interstitial's passages over the highest saddle": {"100 °C": {"r²SCAN": -11.4, "PBEsol": -16.6, "RPBE": -14.4, "optB86b-vdW": -14.9}, "400 °C": {"r²SCAN": -0.8, "PBEsol": -3.7, "RPBE": -2.4, "optB86b-vdW": -2.7}, "800 °C": {"r²SCAN": 4.1, "PBEsol": 2.3, "RPBE": 3.1, "optB86b-vdW": 2.9}}}, "the lowest form, in r²SCAN": {"form": "The guest is on a site of N, 0.05 Å from its centre. An atom of N (2.1 Å from the guest) lies off the sites, 1.33 Å from an atom of C.", "guest's nearest atoms' distances, Å": {"N": [2.11], "Ti": [2.41, 2.41, 2.45, 2.47, 2.49, 2.54]}, "guest's Bader charge, e": -0.11, "guest's Bader volume, Å³": 15.4, "guest's moment, μB": 0.0, "relaxation volume, Å³": 27.4, "atoms around the guest (x y z from it, Å)": "N -1.54 0.41 1.38; Ti 2.41 -0.01 0.02; Ti -0.03 -0.01 -2.41; Ti -0.05 -2.45 0.00; Ti -0.04 2.47 -0.01; Ti 0.03 -0.02 2.49; Ti -2.54 -0.03 -0.21; C 2.09 2.14 0.02; C 2.09 -2.14 0.02; N 2.10 0.00 -2.16; C -0.04 2.15 -2.14; C 2.11 -0.01 2.18; C -0.05 -2.15 -2.14; N -0.05 -2.13 2.18; C -2.18 -2.13 0.01; N -2.20 -0.01 -2.19; N 0.01 2.20 2.21; C -2.20 2.20 -0.06; C -2.26 -0.09 2.38"}, "the highest saddle, in r²SCAN": {"on a hop in which": "the guest moves 2.14 Å", "guest's nearest atoms' distances, Å": {"N": [1.96], "C": [1.99, 2.33, 2.34], "Ti": [2.22, 2.36]}, "guest's Bader charge, e": 0.55, "guest's Bader volume, Å³": 12.0, "guest's moment, μB": 0.0, "relaxation volume, Å³": 28.5, "atoms around the guest (x y z from it, Å)": "N 1.72 0.00 -0.96; C -0.89 0.00 1.78; Ti -1.61 0.01 -1.53; C -0.84 -2.03 -0.78; C -0.84 2.04 -0.78; Ti 1.55 0.00 1.78; Ti 1.43 -2.17 -0.81; Ti -0.82 -2.14 1.48; Ti 1.42 2.18 -0.81; Ti -0.81 2.14 1.48; N 1.38 -2.10 1.47; N 1.38 2.10 1.47; N -0.68 0.00 -3.13; N -3.22 0.00 -0.61; Ti 1.43 0.00 -2.96; Ti -2.96 0.00 1.52"}, "path": {"about": "Energies here are r²SCAN's with the quicker settings, over form A, which is the lowest with the final ones. These hops can be repeated without end, and each round advances the guest by 2.14 Å along [1 0 0] on average.", "forms": {"A": {"energy, eV": 0.0, "form": "The guest is on a site of N, 0.05 Å from its centre. An atom of N (2.1 Å from the guest) lies off the sites, 1.33 Å from an atom of C."}, "B": {"energy, eV": 0.97, "form": "The guest lies off the sites, 1.78 Å from the nearest."}}, "hops": [{"from": "B", "to": "B", "in which": "the guest moves 2.14 Å", "top, eV": 1.82}]}, "run_times": ["r²SCAN relaxation of the perfect supercell, in our DFT code (128 atoms): 63 s on 16 vCPUs (AMD EPYC).", "r²SCAN single points at the full cutoff, on the fine mesh with a search for lower electronic states, and on the coarse mesh, in our DFT code (128 atoms): 909 s on 16 vCPUs (AMD EPYC).", "single points in PBEsol, RPBE, optB86b-vdW, in our DFT code (128 atoms): 143 s on 8 vCPUs (AMD EPYC).", "relaxations of a reference crystal or molecule in each functional, in our DFT code, 10 runs (2 to 8 atoms): 5 to 119 s each on 8 vCPUs (AMD EPYC).", "a search for forms and paths with the learned potential PET-OMat-S 1.0, which only proposes structures, 2 runs (129 atoms): 1,962 to 3,035 s each on 8 vCPUs (AMD EPYC).", "a stretch of the search for the lowest path, which is many r²SCAN relaxations and elastic bands, in our DFT code (129 atoms): 366 s on one H100.", "r²SCAN single points at the full cutoff, on the fine mesh with a search for lower electronic states, and on the coarse mesh, in our DFT code, 4 runs (129 atoms): 38 to 43 s each on one H100.", "single points in PBEsol, RPBE, optB86b-vdW, in our DFT code (129 atoms): 34 s on one H100."]}